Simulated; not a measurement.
{"formula": "RaCa2In6O12", "space_group": "P-6", "property": "band gap", "method": {"name": "HSE06, without phonons or spin–orbit coupling, but for the values that name the coupling", "program": "dft", "known_error": "In our tests on 31 oxides and halides of Zn, Cd, Ga, In, Ge, Sn or Sb, HSE06's gap was nearly always narrower than the measured one, by 0.55 eV on average."}, "notes": ["HSE06's band edges were sought on its k-mesh, at points where the ground state's bands lie at or near their edges, and where its own levels pointed to a narrower gap. So a place that symmetry doesn't fix is usually taken from those bands, and is only rough.", "The change that spin–orbit coupling makes to the gap is from HSE06 made self-consistent with it.", "Coordinates of k are in the reciprocal axes of the conventional cell.", "The remaining notes are on the crystal's structure and ground state.", "Nearly all the compounds of Ra from which the hull is built are copies of like elements' compounds, so a missing competing phase is likelier than usual."], "values": {"band_gap_eV": 3.52, "gap_type": "indirect, but nearly direct", "valence_top_at": "near k = (0.07, 0, 0.08)", "conduction_bottom_at": "Γ", "least_direct_gap_eV": 3.53, "least_direct_gap_at": "Γ", "band_gap_with_spin_orbit_eV": 3.52, "least_direct_gap_with_spin_orbit_eV": 3.54}, "structure": {"cell": {"a": 9.948, "c": 3.259}, "sites": [["Ra", "1a", 0, 0, 0], ["Ca", "1c", "1/3", "2/3", 0], ["Ca", "1f", "2/3", "1/3", 0.5], ["In", "3j", 0.0055, 0.3548, 0], ["In", "3k", 0.3539, 0.3493, 0.5], ["O", "3j", 0.1148, 0.799, 0], ["O", "3j", 0.5316, 0.3975, 0], ["O", "3k", 0.1302, 0.5286, 0.5], ["O", "3k", 0.2902, 0.1033, 0.5]], "relaxed_in": "r²SCAN", "starting_structure": "a guess, made by putting other elements into another crystal's structure, with its cell estimated from like compounds, by learned potentials and a fit to DFT's volumes"}, "ground_state": {"method": "r²SCAN", "program": "dft", "energy_above_hull_meV_per_atom": 0, "band_gap_eV": 2.67, "band_gap_with_spin_orbit_eV": 2.67, "magnetic_order": "none"}, "notes_on_the_results": {"notes": ["At their nearest, the two edges' k-points lie 0.16 Å⁻¹ apart."]}, "run_times": {"this_property": ["HSE06 single point with band energies, 2 runs (21 atoms): 25 s (20 k-points, bands at 1 k-point) and 90 s (63 k-points, bands at 5 k-points) on 32 vCPUs (Intel Xeon).", "HSE06+SOC single point with band energies (21 atoms, 20 k-points, bands at 1 k-point): 6.3 min on 32 vCPUs (Intel Xeon).", "Together these used 4.4 vCPU-hours."]}}